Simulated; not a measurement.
{"subject": "Diffusion of C as an interstitial along the Σ3 (111)[1-10] symmetric tilt boundary of NiAl (CsCl type)", "series": ["Interstitials diffusing along the Σ3 (111)[1-10] symmetric tilt boundary of NiAl (CsCl type), in which the moving element changes", "Diffusion of C as an interstitial along grain boundaries of NiAl (CsCl type), in which the boundary changes"], "method": "Plane-wave PAW r²SCAN, at a cutoff of 480 eV, with no spin–orbit coupling, zero-point energy, tunnelling or entropy. The periodic cell has 128 sites and one defect, 8.1 Å from its images. Its size is fixed, as are the atoms at its second boundary, 13.6 Å away. The perfect crystal's cell has 128 sites, and meshes that are about as dense. A learned potential proposed the defect's forms and the hops between them, some of several atoms at once, within about 4.5 Å of the boundary. An optimiser of ours then relaxed on r²SCAN's forces the forms that might be lowest, and the forms and saddles of the lowest routes, aiming at 0.03 eV/Å, on 6 k-points and with a Gaussian smearing of 0.25 eV. Those runs had no spin. Hops in which atoms pass from site to site in a ring round the cell, or that take an antisite about half its width from the rest of the defect, were left out. Each relaxed hop was traced from end to end, in steps that move no atom by more than about 1 Å, so a short one may have no points but its ends and its top. No frequencies were calculated. Each energy is a single point on 35 k-points, with a search for lower electronic states, extrapolated from a smearing of 0.15 eV. There the program solves a few k-points and interpolates to the rest, and the search's trials take a coarser mesh. The other methods are such single points on r²SCAN's deciding structures, on 35 k-points, scaled to their own volume of NiAl: PBEsol (390 eV, lengths × 0.9993) and RPBE (390 eV, lengths × 1.0186). Lengths, charges and moments are r²SCAN's. A route is a chain of hops that carries C on without end, at least partly along the named direction, and its migration barrier is its highest point over that defect's lowest form. Each migration barrier counts from the lowest state in its own cell, so where the boundary binds the mover it can have a higher one than the crystal and still carry more.", "known_errors": "In random cases without a gap, a second search, twice as hard and on another potential, changed the easiest direction's value by 0.03 eV on average (2% of the mean value), and by over 0.1 eV in 4 of 32, and the other direction's by 0.02 eV on average (1% of the mean value), and by over 0.1 eV in 3 of 32. In tests, mostly of metals' grain boundaries, a new search in a cell of about twice the area changed the easiest direction's value by 0.15 eV on average (8% of the mean value), and by over 0.1 eV in 7 of 12, and the other direction's by 0.13 eV on average (6% of the mean value), and by over 0.1 eV in 3 of 11. One ordered boundary or interface at 0 K isn't a real one, which is more disordered and has many routes.", "lab_check": "Too few measurements could be compared to pass or fail our migration barriers in conducting compounds. The mean error of r²SCAN was 1.56 eV for 3 loosely measured activation energies of guests in films of TiN (205% of their size, with all of ours too high). Such measurements disagree widely, and a film may have open gaps between its grains.", "clean_boundary": {"method": "r²SCAN", "crystal": "CsCl type", "sigma": 3, "disorientation_deg": 60.0, "energy_J_m2": 0.834, "excess_volume_A": 0.34, "roomiest_hole_radius_A": 1.94, "roomiest_hole_radius_in_the_bulk_A": 1.6, "repeat_in_coincidence_cells": 1, "found_by": "A search of 665 trials on interatomic potentials, ranked by the learned PET-MAD, varied the grains' slide, the boundary's number of atoms and its repeat, at the crystal's composition. r²SCAN relaxed the lowest candidates, and this is the lowest of those that ended soundly, or the simplest that ties with it."}, "in_the_perfect_crystal": [{"defect": "C as an interstitial", "searched": {"PET-MAD": {"starts": 23, "forms": 2, "paths": 14}, "r²SCAN": {"forms": 2, "paths": 1}}, "forms": [{"form": "A", "C": {"neighbours_A": {"Al": [1.86, 1.86], "Ni": [1.95, 1.95, 1.95, 1.95]}, "next_atom_beyond_those_A": 3.22, "Voronoi_volume_A3": 7.1}, "over_the_lowest_form_eV": {"r²SCAN": 0.0}}, {"form": "B", "C": {"neighbours_A": {"Ni": [1.8, 1.8], "Al": [2.04, 2.04, 2.04, 2.04]}, "next_atom_beyond_those_A": 3.25, "Voronoi_volume_A3": 7.5, "Bader_charge_e": -2.45}, "over_the_lowest_form_eV": {"r²SCAN": 0.06}}], "main_hops": [{"hop": 1, "between_forms": ["B", "A"], "atoms_that_move_A": [["C", 1.43]], "C_at_the_top": {"neighbours_A": {"Ni": [1.85, 1.85], "Al": [1.92, 1.92]}, "next_atom_beyond_those_A": 2.41, "Voronoi_volume_A3": 7.9, "Bader_charge_e": -2.1}, "top_over_its_two_ends_eV": {"r²SCAN": [0.37, 0.43]}, "top_over_the_lowest_form_eV": {"r²SCAN": 0.43}}], "lowest_route_in_any_direction": {"hops_in_a_repeat": 2, "repeat_A": 2.86, "highest_hop": 1, "migration_barrier_eV": {"r²SCAN": 0.43, "PBEsol": 0.42, "RPBE": 0.41}}}], "at_the_boundary": [{"defect": "C as an interstitial", "searched": {"PET-MAD": {"starts": 47, "forms": 6, "paths": 33}, "r²SCAN": {"forms": 2, "paths": 2, "further_tops_looked_at": 4}}, "forms": [{"form": "A", "C": {"height_A": 0.0, "neighbours_A": {"Ni": [1.84, 1.84], "Al": [2.05, 2.05, 2.13, 2.13]}, "next_atom_beyond_those_A": 3.31, "Voronoi_volume_A3": 8.4, "Bader_charge_e": -2.29}, "over_the_lowest_form_eV": {"r²SCAN": 0.0}}], "main_hops": [{"hop": 1, "between_forms": ["A", "A"], "atoms_that_move_A": [["C", 1.95]], "C_at_the_top": {"height_A": 0.0, "neighbours_A": {"Al": [1.94, 2.04, 2.04], "Ni": [2.27, 2.27, 2.28, 2.28]}, "next_atom_beyond_those_A": 2.86, "Voronoi_volume_A3": 9.3, "Bader_charge_e": -2.17}, "top_over_its_two_ends_eV": {"r²SCAN": [0.83, 0.83]}, "top_over_the_lowest_form_eV": {"r²SCAN": 0.83}}, {"hop": 2, "between_forms": ["A", "A"], "atoms_that_move_A": [["C", 2.1]], "C_at_the_top": {"height_A": 0.74, "neighbours_A": {"Ni": [1.78, 1.99, 2.0], "Al": [1.91, 2.15]}, "next_atom_beyond_those_A": 2.42, "Voronoi_volume_A3": 9.0}, "top_over_its_two_ends_eV": {"r²SCAN": [0.91, 0.91]}, "top_over_the_lowest_form_eV": {"r²SCAN": 0.91}}], "lowest_route_along_[1-10]": {"hops_in_a_repeat": 2, "repeat_A": {"[1-10]": 2.02, "[11-2]": 3.51}, "highest_hop": 2, "migration_barrier_eV": {"r²SCAN": 0.91, "PBEsol": 0.85, "RPBE": 0.81}}, "lowest_route_along_[11-2]": {"hops_in_a_repeat": 2, "repeat_A": {"[1-10]": 2.02, "[11-2]": 3.51}, "highest_hop": 2, "migration_barrier_eV": {"r²SCAN": 0.91, "PBEsol": 0.85, "RPBE": 0.81}}}], "result": {"in the perfect crystal": {"migration_barrier_eV": {"r²SCAN": 0.43, "PBEsol": 0.42, "RPBE": 0.41}}, "along [1-10]": {"migration_barrier_eV": {"r²SCAN": 0.91, "PBEsol": 0.85, "RPBE": 0.81}}, "along [11-2]": {"migration_barrier_eV": {"r²SCAN": 0.91, "PBEsol": 0.85, "RPBE": 0.81}}, "segregation_energy_eV_negative_if_bound": {"r²SCAN": -1.32, "PBEsol": -1.21, "RPBE": -1.14}, "easiest_top_over_the_lowest_state_in_the_perfect_crystal_eV": {"r²SCAN": -0.41, "PBEsol": -0.36, "RPBE": -0.32}, "easiest_direction_less_the_perfect_crystal_eV": {"r²SCAN": 0.48, "PBEsol": 0.43, "RPBE": 0.41}, "agreement": "The methods agree on the sign. In r²SCAN, PBEsol and RPBE the migration barrier is higher along the boundary. They span 0.07 eV, or 15% of the largest.", "with_the_segregation_energy_counted": {"about": "That difference plus the segregation energy is the change in the activation energy of the flux that this defect carries, while it's dilute and in equilibrium with the perfect crystal. A strongly bound one soon fills its sites, and then gains less. Another defect may carry more.", "easiest_direction_less_the_perfect_crystal_eV": {"r²SCAN": -0.84, "PBEsol": -0.78, "RPBE": -0.73}, "agreement": "The methods agree on the sign. In r²SCAN, PBEsol and RPBE that flux has a lower activation energy along the boundary. They span 0.11 eV, or 13% of the largest."}, "log10_rates": {"about": "The common logarithm of (kT/h) exp(−E/kT), per second, with that migration barrier as E. The prefactor is assumed, and entropies and correlation are left out, so it may be off by a few powers of ten. It's for a defect that is already there.", "at_100_C": {"easiest direction": {"r²SCAN": 0.6, "PBEsol": 1.4, "RPBE": 2.0, "spread": 1.4}, "perfect crystal": {"r²SCAN": 7.1, "PBEsol": 7.2, "RPBE": 7.4, "spread": 0.3}}, "at_400_C": {"easiest direction": {"r²SCAN": 6.3, "PBEsol": 6.8, "RPBE": 7.1, "spread": 0.8}, "perfect crystal": {"r²SCAN": 9.9, "PBEsol": 10.0, "RPBE": 10.1, "spread": 0.2}}}}, "structures": {"of": "C as an interstitial, at the boundary, relaxed in r²SCAN", "cell_A": [[8.0999, 0.0, 0.0], [4.05, 7.0148, 0.0], [0.0, 0.0, 27.1272]], "boundary_at_z_A": 13.56, "symbols": "Al Ni Al Al Ni Al Ni Al Al Ni Al Ni Al Al Ni Al Ni Al Al Ni Ni Al Ni Al Ni Al Ni Al Ni Al Ni Al Ni Al Ni Al Ni Al Ni Al Ni Al Ni Al Ni Al Ni Ni Al Ni Al Ni Al Ni Al Ni Al Ni Al Ni Al Ni Al Ni Al Ni Al Ni Al Ni Al Ni Al Ni Ni Al Ni Al Ni Al Ni Al Ni Al Ni Al Ni Al Ni Al Ni Al Ni Al Ni Al Ni Al Ni Al Ni Ni Al Ni Al Ni Al Ni Al Ni Al Ni Al Ni Al Ni Al Ni Al Ni Al Ni Al Ni Al Ni Al Ni C", "lowest_form_A": [[1.01, 0.58, 0.0], [5.06, 2.92, 1.18], [3.04, 1.75, 1.76], [3.04, 1.75, 25.37], [5.06, 2.92, 25.95], [3.04, 4.09, 0.0], [7.09, 6.43, 1.18], [5.06, 5.26, 1.76], [5.06, 5.26, 25.37], [7.09, 6.43, 25.95], [5.06, 0.58, 0.0], [9.11, 2.92, 1.18], [7.09, 1.75, 1.76], [7.09, 1.75, 25.37], [9.11, 2.92, 25.95], [7.09, 4.09, 0.0], [11.14, 6.43, 1.18], [9.11, 5.26, 1.76], [9.11, 5.26, 25.37], [11.14, 6.43, 25.95], [1.01, 0.58, 2.58], [5.07, 2.92, 3.52], [3.04, 1.75, 4.28], [1.02, 0.59, 5.1], [5.06, 2.92, 5.96], [3.04, 1.76, 6.78], [1.01, 0.58, 7.57], [5.06, 2.92, 8.43], [3.04, 1.76, 9.31], [1.02, 0.59, 10.02], [5.08, 2.93, 10.95], [3.04, 1.75, 11.85], [0.98, 0.55, 12.37], [5.18, 2.84, 13.56], [0.98, 0.55, 14.76], [3.04, 1.75, 15.28], [5.08, 2.93, 16.18], [1.02, 0.59, 17.1], [3.04, 1.76, 17.82], [5.06, 2.92, 18.7], [1.01, 0.58, 19.55], [3.04, 1.75, 20.34], [5.06, 2.92, 21.16], [1.02, 0.59, 22.02], [3.04, 1.75, 22.84], [5.07, 2.92, 23.61], [1.01, 0.58, 24.55], [3.04, 4.09, 2.58], [7.09, 6.43, 3.52], [5.06, 5.26, 4.28], [3.04, 4.09, 5.1], [7.09, 6.44, 5.97], [5.07, 5.26, 6.76], [3.04, 4.09, 7.55], [7.09, 6.44, 8.44], [5.07, 5.26, 9.23], [3.04, 4.09, 10.0], [7.09, 6.47, 10.99], [5.11, 5.27, 11.74], [3.04, 4.25, 12.34], [7.09, 6.37, 13.56], [3.05, 4.26, 14.79], [5.11, 5.27, 15.39], [7.1, 6.47, 16.14], [3.04, 4.09, 17.13], [5.07, 5.26, 17.9], [7.09, 6.44, 18.68], [3.04, 4.09, 19.57], [5.07, 5.26, 20.37], [7.09, 6.44, 21.16], [3.04, 4.09, 22.03], [5.06, 5.26, 22.85], [7.09, 6.43, 23.61], [3.04, 4.09, 24.55], [5.06, 0.58, 2.58], [9.11, 2.92, 3.52], [7.09, 1.76, 4.28], [5.06, 0.59, 5.1], [9.12, 2.92, 5.96], [7.09, 1.76, 6.75], [5.07, 0.58, 7.57], [9.12, 2.92, 8.43], [7.09, 1.73, 9.21], [5.07, 0.59, 10.02], [9.11, 2.93, 10.95], [7.09, 1.74, 11.71], [5.1, 0.55, 12.37], [9.01, 2.83, 13.56], [5.1, 0.55, 14.76], [7.09, 1.74, 15.41], [9.11, 2.93, 16.18], [5.07, 0.59, 17.1], [7.09, 1.73, 17.92], [9.12, 2.92, 18.7], [5.07, 0.58, 19.55], [7.09, 1.76, 20.37], [9.12, 2.92, 21.16], [5.07, 0.59, 22.02], [7.09, 1.76, 22.85], [9.11, 2.92, 23.61], [5.06, 0.58, 24.55], [7.09, 4.09, 2.58], [11.14, 6.43, 3.52], [9.12, 5.26, 4.28], [7.09, 4.1, 5.11], [11.14, 6.43, 5.95], [9.11, 5.26, 6.76], [7.09, 4.1, 7.58], [11.14, 6.42, 8.42], [9.12, 5.27, 9.23], [7.09, 4.09, 10.02], [11.14, 6.41, 10.93], [9.08, 5.27, 11.74], [7.1, 4.06, 12.37], [11.14, 6.5, 13.56], [7.1, 4.06, 14.76], [9.08, 5.27, 15.39], [11.14, 6.41, 16.2], [7.09, 4.09, 17.11], [9.12, 5.27, 17.9], [11.14, 6.42, 18.71], [7.09, 4.1, 19.55], [9.11, 5.26, 20.37], [11.14, 6.43, 21.17], [7.09, 4.1, 22.02], [9.12, 5.26, 22.85], [11.14, 6.43, 23.61], [7.09, 4.09, 24.55], [3.04, 2.88, 13.56]], "top_of_the_easiest_route_A": [[1.01, 0.58, 0.0], [5.06, 2.92, 1.18], [3.04, 1.75, 1.76], [3.04, 1.75, 25.37], [5.06, 2.92, 25.95], [3.04, 4.09, 0.0], [7.09, 6.43, 1.18], [5.06, 5.26, 1.76], [5.06, 5.26, 25.37], [7.09, 6.43, 25.95], [5.06, 0.58, 0.0], [9.11, 2.92, 1.18], [7.09, 1.75, 1.76], [7.09, 1.75, 25.37], [9.11, 2.92, 25.95], [7.09, 4.09, 0.0], [11.14, 6.43, 1.18], [9.11, 5.26, 1.76], [9.11, 5.26, 25.37], [11.14, 6.43, 25.95], [1.0, 0.58, 2.58], [5.03, 2.9, 3.52], [3.0, 1.73, 4.28], [0.96, 0.55, 5.1], [4.99, 2.89, 5.96], [2.97, 1.71, 6.77], [0.93, 0.54, 7.56], [4.96, 2.87, 8.44], [2.94, 1.7, 9.26], [0.9, 0.51, 9.99], [4.91, 2.86, 11.0], [2.92, 1.65, 11.76], [0.9, 0.47, 12.31], [5.16, 2.89, 13.58], [1.09, 0.63, 14.74], [3.14, 1.86, 15.32], [5.18, 3.01, 16.2], [1.14, 0.67, 17.1], [3.16, 1.82, 17.88], [5.17, 2.99, 18.71], [1.11, 0.65, 19.55], [3.12, 1.8, 20.36], [5.14, 2.96, 21.16], [1.07, 0.62, 22.02], [3.08, 1.78, 22.85], [5.1, 2.94, 23.61], [1.02, 0.59, 24.55], [3.03, 4.09, 2.57], [7.06, 6.41, 3.52], [5.02, 5.23, 4.28], [2.99, 4.06, 5.11], [7.02, 6.39, 5.98], [4.99, 5.22, 6.78], [2.96, 4.05, 7.59], [7.0, 6.37, 8.44], [4.95, 5.19, 9.29], [2.92, 4.03, 10.09], [6.95, 6.34, 10.95], [4.88, 5.15, 11.85], [2.78, 3.94, 12.56], [7.08, 6.44, 13.54], [3.42, 4.3, 14.84], [5.32, 5.38, 15.42], [7.24, 6.54, 16.16], [3.15, 4.16, 17.16], [5.19, 5.34, 17.9], [7.19, 6.5, 18.7], [3.12, 4.14, 19.58], [5.14, 5.31, 20.37], [7.16, 6.48, 21.16], [3.1, 4.13, 22.03], [5.11, 5.29, 22.85], [7.12, 6.45, 23.61], [3.05, 4.1, 24.55], [5.05, 0.58, 2.58], [9.09, 2.91, 3.51], [7.05, 1.73, 4.26], [5.01, 0.55, 5.11], [9.05, 2.89, 5.95], [7.02, 1.71, 6.72], [4.99, 0.54, 7.58], [9.03, 2.88, 8.41], [7.0, 1.7, 9.14], [4.96, 0.52, 10.02], [9.0, 2.85, 10.9], [6.94, 1.67, 11.59], [4.97, 0.52, 12.38], [8.68, 2.62, 13.3], [5.13, 0.66, 14.76], [7.13, 1.78, 15.42], [9.19, 2.96, 16.01], [5.18, 0.66, 17.12], [7.19, 1.82, 17.9], [9.22, 2.99, 18.66], [5.16, 0.64, 19.57], [7.17, 1.81, 20.37], [9.19, 2.97, 21.16], [5.12, 0.62, 22.03], [7.14, 1.79, 22.85], [9.15, 2.94, 23.61], [5.07, 0.59, 24.55], [7.08, 4.09, 2.58], [11.11, 6.41, 3.52], [9.07, 5.24, 4.28], [7.04, 4.06, 5.1], [11.07, 6.38, 5.96], [9.04, 5.22, 6.77], [7.0, 4.04, 7.55], [11.04, 6.36, 8.44], [9.02, 5.2, 9.26], [6.97, 4.02, 9.99], [11.02, 6.33, 11.0], [8.97, 5.2, 11.77], [6.93, 4.02, 12.31], [11.15, 6.56, 13.58], [7.24, 4.14, 14.72], [9.26, 5.36, 15.38], [11.28, 6.5, 16.2], [7.23, 4.17, 17.09], [9.23, 5.36, 17.89], [11.24, 6.5, 18.71], [7.18, 4.15, 19.54], [9.19, 5.31, 20.37], [11.21, 6.48, 21.17], [7.14, 4.13, 22.02], [9.16, 5.29, 22.85], [11.17, 6.45, 23.61], [7.1, 4.1, 24.55], [1.85, 3.64, 14.3]]}, "run_times": ["search for forms and paths on the learned potential PET-MAD (129 atoms): 831 s on 16 vCPUs (AMD EPYC).", "r²SCAN relaxations of forms, paths and saddles in the DFT code, 8 runs (129 atoms): 222 to 2,471 s each on 8 vCPUs (Intel Xeon).", "search for forms and paths on the learned potential PET-MAD, 7 runs (129 atoms): 2 to 452 s each on 8 vCPUs (AMD EPYC).", "r²SCAN single point, with a search for lower electronic states, in the DFT code, 3 runs (129 atoms): 34 to 48 s each on one H100.", "PBEsol stresses of the perfect crystal, for its lattice, in the DFT code (2 atoms): 5 s on 16 vCPUs (AMD EPYC).", "PBEsol single point, with a search for lower electronic states, in the DFT code, 4 runs (129 atoms): 19 to 28 s each on one H100.", "RPBE stresses of the perfect crystal, for its lattice, in the DFT code (2 atoms): 7 s on 16 vCPUs (AMD EPYC).", "RPBE single point, with a search for lower electronic states, in the DFT code, 4 runs (129 atoms): 19 to 24 s each on one H100.", "r²SCAN single point, with a search for lower electronic states, in the DFT code, 2 runs (128 atoms): 32 to 71 s each on one H200.", "PBEsol single point, with a search for lower electronic states, in the DFT code (128 atoms): 152 s on 16 vCPUs (AMD EPYC).", "RPBE single point, with a search for lower electronic states, in the DFT code (128 atoms): 156 s on 16 vCPUs (AMD EPYC 9R45).", "r²SCAN single point, with a search for lower electronic states, in the DFT code, 3 runs (129 atoms): 218 to 463 s each on 16 vCPUs (AMD EPYC 9R45, Intel Xeon).", "PBEsol single point, with a search for lower electronic states, in the DFT code (128 atoms): 17 s on one H200.", "RPBE single point, with a search for lower electronic states, in the DFT code (128 atoms): 20 s on one H200."]}